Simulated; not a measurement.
{"formula": "GdIrH6", "space_group": "R-3m", "property": "magnetic ground state among collinear orders", "method": {"name": "r²SCAN", "program": "dft", "known_error": "On compounds whose moments are Gd's in our tests, it told rightly whether a magnet has a net moment or is an antiferromagnet in 74 of 88, and gave a net moment to 14 of the 68 antiferromagnets. Its competing phases and elements may have used any of our builds. Put on one zero, their energies agreed within 0.13 meV per atom in nine of ten, but about one magnetic run in fifty ended in another state."}, "notes": ["The moments are spins alone, and a site's is that within a sphere whose radius is about 0.4 of its atom's shortest bond.", "The values with spin–orbit coupling rest on a further run, with no atom moved and the spins started along c. All the others leave it out.", "The gap in r²SCAN is typically 20 to 30% too narrow, by our tests.", "With spin–orbit coupling a gap in r²SCAN is usually too narrow, so it needn't be nearer the real one than the gap without."], "caution": "Some of these results are doubtful; see the notes after them.", "values": {"magnetic_order": "antiferromagnetic", "kind_of_order_is_decided_in_this_method": true, "net_moment_μB_per_formula_unit": 0.0, "site_moments_μB": {"Gd": [6.92, -6.92]}, "with_spin_orbit": {"sizes_of_spin_moments_μB": {"Gd": 6.89}}, "without_it_on_the_same_k_points": {"sizes_of_spin_moments_μB": {"Gd": 6.92}}, "list_of_orders": [{"order": "the ground state's order (spins opposed in 2/3 of the Gd–Gd pairs at 4.49 Å and 2/3 at 4.69 Å)", "energy_meV_per_magnetic_atom": -0.9}, {"order": "spins opposed in 2/3 of the Gd–Gd pairs at 4.49 Å and 1/3 at 4.69 Å", "energy_meV_per_magnetic_atom": -0.5}, {"order": "spins opposed in none of the Gd–Gd pairs at 4.49 Å and all at 4.69 Å", "energy_meV_per_magnetic_atom": -0.1}, {"order": "parallel spins", "energy_meV_per_magnetic_atom": 0}]}, "structure": {"cell": {"a": 4.491, "c": 11.728}, "sites": [["Gd", "3a", 0, 0, 0], ["Ir", "3b", 0, 0, 0.5], ["H", "18h", 0.1574, 0.8426, 0.2448]], "relaxed_in": "r²SCAN", "starting_structure": "a guess, made by putting other elements into another crystal's structure, and relaxing or resizing it with learned potentials"}, "ground_state": {"method": "r²SCAN", "program": "dft", "energy_above_hull_meV_per_atom": 40}, "notes_on_the_results": {"notes": ["By their coarse meshes of k-points, the list's energies can be several meV off.", "The lowest orders that were compared lie within 1 meV per magnetic atom of each other, so in this method the crystal would order only below about 10 K, if at all, unless other pairs of spins couple more strongly.", "The crystal lies 40 meV per atom above another structure of this formula, one from our own calculations in space group F-43m.", "Spins are opposed in 2/3 of the Gd–Gd pairs at 4.49 Å and in 2/3 at 4.69 Å. The spins form alternating (012) layers, 3.2 Å apart.", "This is the lowest state found from four collinear starts. The list's distances and energies, per Gd, are from rougher runs with fewer k-points, on the structure relaxed from parallel spins. With the full k-points, and relaxed only where that promised a gain, this state lies 0.8 meV per Gd below parallel spins. Relaxing this order promised next to no gain, so its structure is the one to which the parallel start relaxed."]}}